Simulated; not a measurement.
{"formula": "Y3NiPt2Zn3", "space_group": "P-62m", "property": "plasma frequency and Fermi velocity", "method": {"name": "r²SCAN", "program": "The DFT code and BoltzTraP2 26.3.1", "known_error": "In our tests on 28 metals, its plasma frequencies missed the measured ones by 13% in the median and were mostly too high, most of all in the magnets Fe and FeSn, at 1.7 and 2.6 times the measured."}, "notes": ["BoltzTraP2 interpolated the bands from 1750 irreducible k-points. The sums over the Fermi surface are at 300 K, without spin–orbit coupling. The plasma frequency is Drude's, unscreened. All electrons are taken to have one mean free path λ, which isn't calculated. Correlations that make electrons heavier are left out."], "structure": {"cell": {"a": 7.157, "c": 3.826}, "sites": [["Y", "3f", 0.4032, 0, 0], ["Ni", "1a", 0, 0, 0], ["Pt", "2d", "1/3", "2/3", 0.5], ["Zn", "3g", 0.7684, 0, 0.5]], "relaxed_in": "r²SCAN", "starting_structure": "a guess, made by putting other elements into another crystal's structure, and relaxing or resizing it with learned potentials"}, "values": {"plasma_frequency_eV": 4.01, "rms_fermi_velocity_1e5_m_per_s": 3.96, "resistivity_times_mean_free_path_1e-16_ohm_m2": 13.7, "lowest_plasma_frequency_eV": 3.26, "highest_plasma_frequency_eV": 5.19, "resistivity_times_mean_free_path_along_best_axis_1e-16_ohm_m2": 8.16, "resistivity_times_mean_free_path_along_worst_axis_1e-16_ohm_m2": 20.7}, "ground_state": {"method": "r²SCAN", "program": "dft", "energy_above_hull_meV_per_atom": 0, "magnetic_order": "none"}, "notes_on_the_results": {"notes": ["The plasma frequency is 3.26 eV in the ab plane and 5.19 along c, with a root mean square of 4.01. On their own k-mesh, these sums have 0.74 states per eV and atom at the Fermi level.", "The resistivity times λ is 20.7 × 10⁻¹⁶ Ω m² in the ab plane and 8.16 along c, with a harmonic mean of 13.7."]}, "run_times": {"this_property": ["r²SCAN single point with band energies, 2 runs (9 atoms, 360 k-points): 23 s (bands at 56 k-points) and 29 s (bands at 108 k-points) on 4 vCPUs (AMD EPYC).", "r²SCAN single point with band energies, 8 runs (9 atoms, 360 k-points): from 12 s (bands at 273 k-points) to 28 s (bands at 875 k-points) on 16 vCPUs (AMD EPYC), summing to 3.2 min.", "BoltzTraP2, band interpolation and Boltzmann transport, 5 runs (9 atoms, 6 bands): from 5 s (56 irreducible k-points) to 27 s (1,750 irreducible k-points) on 4 vCPUs (Intel Xeon), summing to 56 s.", "Together these used 58 vCPU-minutes."]}}